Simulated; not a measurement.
{"material": "Cmcm HfTe₅(010) on P2/c GdTaO₄(010)", "family": "metals on semiconductors and insulators", "design": {"substrate": "GdTaO4", "film": "HfTe5", "fit": 1}, "method": "One abrupt interface between two stoichiometric slabs in vacuum, at 0 K, with the film strained to the substrate. Indices are on the axes of each space group's standard setting. Each crystal was relaxed beforehand in r²SCAN+rVV10 in VASP. The learned potential PET-MAD ranked its faces and endings, and with D3 chose the arrangement, and but for magnetic metals and some other magnets set the film's thinning and inner displacements and each slab's far face, which DFT holds as they are. r²SCAN+rVV10 in our DFT code (PAW, 480 eV, dipole correction) relaxed up to 6 Å on each side of the interface, and the same atoms of each slab alone, for up to three pairs of endings. The values are those of the pair with the highest work of separation less the cost of its two cuts, which is the potential's less what the bare slabs gain in DFT. Band edges are those of the unstrained bulk crystals in HSE06, plus any spin–orbit shift from r²SCAN in VASP, lined up by the atoms' potentials in each slab's middle, and followed to the interface along any field there.", "check_against_measurements": {"summary": "The barriers were compared with published measurements on 249 pairs, whatever face was measured and with a pair's two barriers related by its measured gap, and were 0.45 eV off for electrons and 0.53 for holes (root mean square), with the largest misses on wide gaps. Their differences between two substrates under one metal beat predicting none, though for electrons only narrowly without the gaps of over 5 eV, but those between two metals on one substrate didn't: they were 0.44 eV off against 0.38, though 70% of those measured at 0.2 eV or more had the right sign. The works were compared with those of 62 pairs, mostly from liquid drops on ceramics or glass and then raised by 28% (the median by which the solid metals' calculated surface energies exceed their liquids' measured surface tensions), and were 0.76 J/m² too high on average, most of all on nitrides, SiC and diamond, and their differences were worse than predicting none (1.04 against 0.54 J/m²). The dipole is unchecked. Where two metals' barriers were calculated to differ by 0.65 eV or more, the measured difference was typically a third of that, so a ranking of metals is the calculation's, and may not hold in real contacts. The 25 electron barriers that were calculated at 0.6 eV or less, with 1.5 eV or more for holes, were 0.5 eV too low on average. About a fifth of the library was added after this comparison: most of its magnets, ordered alloys and semimetals, every crystal of over 24 atoms, and those with Pr, Nd or a noble gas. Eleven electron barriers with those metals, seven of them Cr's, were then 0.77 eV off, or 0.43 without Cr on BN, which was 2.2 eV too low. Three more were stopped unfinished.", "properties": {"electron barrier": {"bar": "missed, with an error in a change of substrate of 0.63 eV, against a bar of 0.40 and 1.31 for predicting no change", "least_change_taken_as_resolved": "0.65 eV"}, "hole barrier": {"bar": "missed, with an error in a change of substrate of 0.80 eV, against a bar of 0.40 and 1.71 for predicting no change", "least_change_taken_as_resolved": "0.8 eV"}}, "failed": {"a barrier's change between two metals on one substrate": "an error of 0.44 eV, against a bar of 0.40 and 0.38 for predicting no change", "work of separation": "an error in a change of 1.04 J/m², against a bar of 0.45 and 0.54 for predicting no change"}}, "known_limit": "Against measurements of liquid metals on crystals with a gap, this method's works of separation did worse than predicting no change. They are those of ideal, clean faces, and can be many times the measured ones, above all on diamond, SiC and nitrides. Where our DFT code holds a lanthanide's 4f shell in the core, it uses pslibrary's PAW files with an added f projector. That projector was set by agreement with VASP, so a repeat in VASP isn't wholly independent.", "warnings": ["The 4f electrons of Gd are held in the core, as for a trivalent atom, by pslibrary's PAW files with an added f projector that was set by agreement with VASP.", "Nothing tests how far the two crystals would react in time, or whether this interface could be grown. Other faces, endings or oxygen contents can give very different values."], "caution": "Some of these results are doubtful; see the notes after them.", "substrate": {"formula": "GdTaO4", "space_group": "P2/c", "lattice_lengths_A": [5.141, 5.462, 5.326], "face": "(010)", "cells_in_the_ending": 1, "outer_planes_before_relaxing": "O₂, Gd at 0.8 Å, Ta at 1.2 Å, O₂ at 1.9 Å", "on_the_relaxed_bare_face": "each element's outermost atom lies at a depth of 0.0 Å for O, 0.9 Å for Gd and 1.1 Å for Ta", "hse06_gap_eV": 5.6, "r2scan_rvv10_gap_without_spin_orbit_coupling_eV": 4.54, "spin_orbit_coupling_included": true, "bare_ionisation_energy_eV": 8.5, "bare_electron_affinity_eV": 2.9}, "film": {"formula": "HfTe5", "space_group": "Cmcm", "lattice_lengths_A": [3.994, 14.745, 13.71], "face": "(010)", "cells_in_the_ending": 1, "outer_planes_before_relaxing": "Te₂, HfTe at 1.5 Å, Te₂ at 2.1 Å", "on_the_relaxed_bare_face": "each element's outermost atom lies at a depth of 0.0 Å for Te and 1.7 Å for Hf", "note": "The lattice lengths are the unstrained crystal's, and the bare levels the strained film's.", "bare_work_function_eV": 4.57}, "fit": "2 cells of HfTe₅(010) on 4 of GdTaO₄(010), with [100] along [10-1], in 108.8 Å² and 240 atoms; the film is strained by +2.2% and −2.9% in the plane and +0.3% along its normal", "values": {"electron_barrier_eV": 2.07, "hole_barrier_eV": 3.53, "work_of_separation_J_per_m2": 0.29, "shortest_distance_across_A": 3.2, "interface_dipole_eV": -0.4}, "standard_errors": {}, "definitions": {"electron_barrier_eV": "The substrate's conduction edge less the Fermi level.", "hole_barrier_eV": "The Fermi level less the substrate's valence edge.", "work_of_separation_J_per_m2": "The energy to part the interface into two relaxed slabs, with the film still strained.", "shortest_distance_across_A": "The shortest distance between an atom of the substrate and one of the film.", "interface_dipole_eV": "How far joining raises the film's levels against the substrate's, from where a common vacuum level puts them."}, "search": ["the learned potential PET-MAD, with D3's dispersion, relaxed 32 placings, and has a work of separation of 0.33 J/m² for this one", "GdTaO₄ ends, before relaxing and in one cell of its face, in O₂, Gd at 0.8 Å, Ta at 1.2 Å, O₂ at 1.9 Å", "HfTe₅ ends, before relaxing and in one cell of its face, in Te₂, HfTe at 1.5 Å, Te₂ at 2.1 Å", "the potential has no spin, and was given Y in place of Gd"], "other_endings": [], "bonding": "shortest distance across 3.20 Å (Te–O, the film's atom first); contacts within 1.17 times their covalent radii and 0.7 Å of both atoms' shortest: Te–Gd 3.7 per nm² at 3.69–3.79 Å", "structure": {"cell_A": [[5.76, 5.29, 0.0], [-9.044, 10.579, 0.0], [0.0, 0.0, 50.4]], "symbols": "O O Gd Ta O O O O Ta Gd O O O O Gd Ta O O O O Ta Gd O O O O Gd Ta O O O O Ta Gd O O O O Gd Ta O O O O Ta Gd O O O O Gd Ta O O O O Ta Gd O O O O Gd Ta O O O O Ta Gd O O O O Gd Ta O O O O Ta Gd O O O O Gd Ta O O O O Ta Gd O O O O Gd Ta O O O O Ta Gd O O O O Gd Ta O O O O Ta Gd O O O O Gd Ta O O O O Ta Gd O O O O Gd Ta O O O O Ta Gd O O O O Gd Ta O O O O Ta Gd O O O O Gd Ta O O O O Ta Gd O O O O Gd Ta O O O O Ta Gd O O O O Gd Ta O O O O Ta Gd O O Te Te Te Hf Te Te Te Te Hf Te Te Te Te Te Te Hf Te Te Te Te Hf Te Te Te Te Te Te Hf Te Te Te Te Hf Te Te Te Te Te Te Hf Te Te Te Te Hf Te Te Te", "substrate_atoms": 192, "positions_from_the_learned_potential_A": [[-2.47, 10.35, 7.45], [-0.51, 8.17, 7.45], [-4.37, 6.61, 8.41], [-1.49, 9.26, 8.56], [-2.86, 8.01, 9.3], [-0.12, 10.5, 9.3], [-0.47, 7.87, 10.1], [-3.13, 5.35, 10.1], [-1.8, 6.61, 10.79], [-4.06, 9.26, 11.14], [-0.62, 5.8, 11.98], [-2.98, 7.43, 11.97], [-2.67, 10.04, 12.87], [-0.31, 8.47, 12.87], [-4.37, 6.61, 13.69], [-1.49, 9.26, 14.09], [-2.82, 7.98, 14.8], [-0.15, 10.53, 14.8], [-0.46, 7.89, 15.48], [-3.13, 5.33, 15.48], [-1.8, 6.61, 16.2], [-4.06, 9.26, 16.59], [-0.62, 5.83, 17.42], [-2.98, 7.39, 17.42], [-2.67, 10.04, 18.33], [-0.31, 8.47, 18.33], [-4.37, 6.61, 19.15], [-1.49, 9.26, 19.55], [-2.82, 7.98, 20.27], [-0.15, 10.53, 20.27], [-0.46, 7.89, 20.94], [-3.13, 5.33, 20.94], [-1.8, 6.61, 21.66], [-4.06, 9.26, 22.05], [-0.62, 5.83, 22.88], [-2.98, 7.39, 22.88], [-2.67, 10.07, 23.78], [-0.3, 8.45, 23.78], [-4.37, 6.61, 24.59], [-1.48, 9.26, 24.96], [-2.82, 7.99, 25.64], [-0.16, 10.53, 25.66], [-0.43, 7.88, 26.45], [-3.19, 5.37, 26.44], [-1.82, 6.63, 27.14], [-4.06, 9.26, 27.33], [-0.82, 5.55, 28.23], [-2.79, 7.7, 28.3], [-7.61, 10.35, 7.45], [-5.65, 8.17, 7.45], [-3.75, 11.9, 8.41], [-6.63, 9.26, 8.56], [-2.24, 13.3, 9.3], [-5.26, 10.5, 9.3], [-5.61, 7.87, 10.1], [-2.51, 10.64, 10.1], [-1.18, 11.9, 10.79], [-3.44, 14.55, 11.14], [0.0, 11.09, 11.98], [-2.36, 12.72, 11.97], [-7.81, 10.04, 12.87], [-5.45, 8.47, 12.87], [-3.75, 11.9, 13.69], [-6.63, 9.26, 14.09], [-2.2, 13.27, 14.8], [-5.29, 10.53, 14.8], [-5.6, 7.89, 15.48], [-2.51, 10.62, 15.48], [-1.18, 11.9, 16.2], [-3.44, 14.55, 16.59], [0.0, 11.12, 17.42], [-2.36, 12.68, 17.42], [-7.81, 10.04, 18.33], [-5.45, 8.47, 18.33], [-3.75, 11.9, 19.15], [-6.63, 9.26, 19.55], [-2.2, 13.27, 20.27], [-5.29, 10.53, 20.27], [-5.6, 7.89, 20.94], [-2.51, 10.62, 20.94], [-1.18, 11.9, 21.66], [-3.44, 14.55, 22.05], [0.0, 11.12, 22.88], [-2.36, 12.68, 22.88], [-7.81, 10.07, 23.78], [-5.45, 8.44, 23.78], [-3.75, 11.9, 24.59], [-6.63, 9.26, 24.95], [-2.2, 13.29, 25.65], [-5.3, 10.52, 25.64], [-5.57, 7.86, 26.46], [-2.56, 10.66, 26.46], [-1.18, 11.91, 27.19], [-3.43, 14.54, 27.34], [-0.22, 10.83, 28.33], [-2.16, 13.0, 28.3], [2.05, 5.06, 7.45], [-5.03, 13.46, 7.45], [0.15, 1.32, 8.41], [3.03, 3.97, 8.56], [1.66, 2.73, 9.3], [4.41, 5.21, 9.3], [-4.99, 13.16, 10.1], [-7.65, 10.64, 10.1], [-6.32, 11.9, 10.79], [0.46, 3.97, 11.14], [-5.14, 11.09, 11.98], [1.54, 2.14, 11.97], [1.85, 4.75, 12.87], [-4.83, 13.76, 12.87], [0.15, 1.32, 13.69], [3.03, 3.97, 14.09], [1.7, 2.69, 14.8], [4.37, 5.24, 14.8], [-4.98, 13.18, 15.48], [-7.65, 10.62, 15.48], [-6.32, 11.9, 16.2], [0.46, 3.97, 16.59], [-5.14, 11.12, 17.42], [1.54, 2.1, 17.42], [1.85, 4.75, 18.33], [-4.83, 13.76, 18.33], [0.15, 1.32, 19.15], [3.03, 3.97, 19.55], [1.7, 2.69, 20.27], [4.37, 5.24, 20.27], [-4.98, 13.18, 20.94], [-7.65, 10.62, 20.94], [-6.32, 11.9, 21.66], [0.46, 3.97, 22.05], [-5.14, 11.12, 22.88], [1.54, 2.1, 22.88], [1.85, 4.77, 23.78], [-4.83, 13.73, 23.78], [0.16, 1.33, 24.59], [3.03, 3.96, 24.96], [1.71, 2.69, 25.66], [4.37, 5.23, 25.65], [-4.94, 13.14, 26.47], [-7.69, 10.66, 26.46], [-6.32, 11.9, 27.19], [0.47, 3.96, 27.38], [-5.33, 10.81, 28.3], [1.77, 2.39, 28.33], [-3.09, 5.06, 7.45], [-1.12, 2.88, 7.45], [0.77, 6.61, 8.41], [-2.11, 3.97, 8.56], [2.28, 8.01, 9.3], [-0.73, 5.21, 9.3], [-1.09, 2.58, 10.1], [2.01, 5.35, 10.1], [3.34, 6.61, 10.79], [1.08, 9.26, 11.14], [4.53, 5.8, 11.98], [2.16, 7.43, 11.97], [-3.29, 4.75, 12.87], [-0.92, 3.18, 12.87], [0.77, 6.61, 13.69], [-2.11, 3.97, 14.09], [2.32, 7.98, 14.8], [-0.77, 5.24, 14.8], [-1.08, 2.6, 15.48], [2.01, 5.33, 15.48], [3.34, 6.61, 16.2], [1.08, 9.26, 16.59], [4.53, 5.83, 17.42], [2.16, 7.39, 17.42], [-3.29, 4.75, 18.33], [-0.92, 3.18, 18.33], [0.77, 6.61, 19.15], [-2.11, 3.97, 19.55], [2.32, 7.98, 20.27], [-0.77, 5.24, 20.27], [-1.08, 2.6, 20.94], [2.01, 5.33, 20.94], [3.34, 6.61, 21.66], [1.08, 9.26, 22.05], [4.53, 5.83, 22.88], [2.16, 7.39, 22.88], [-3.29, 4.78, 23.77], [-0.92, 3.15, 23.77], [0.78, 6.61, 24.6], [-2.11, 3.97, 24.94], [2.34, 7.98, 25.63], [-0.79, 5.24, 25.63], [-1.02, 2.56, 26.45], [1.97, 5.35, 26.45], [3.37, 6.59, 27.15], [1.07, 9.27, 27.38], [4.34, 5.53, 28.31], [2.37, 7.69, 28.23], [-4.72, 13.01, 42.95], [-2.88, 10.95, 42.94], [2.15, 8.02, 41.7], [-2.36, 13.31, 41.23], [-0.95, 8.68, 40.96], [2.39, 4.69, 40.96], [-0.7, 11.32, 39.72], [5.02, 4.7, 39.72], [0.72, 6.69, 39.48], [-3.81, 11.99, 39.03], [0.2, 4.34, 37.77], [-1.64, 6.4, 37.77], [-3.28, 14.34, 35.6], [-1.44, 12.28, 35.61], [0.63, 6.81, 34.41], [-3.8, 11.99, 33.88], [-2.43, 7.38, 33.62], [0.93, 3.37, 33.72], [-2.15, 10.0, 32.36], [3.55, 3.38, 32.44], [-0.73, 5.38, 32.21], [-5.32, 10.76, 31.67], [1.65, 5.63, 30.56], [-0.17, 7.72, 30.51], [-7.6, 10.36, 42.95], [-5.76, 8.31, 42.94], [-0.73, 5.38, 41.7], [-5.24, 10.66, 41.23], [-3.83, 6.04, 40.96], [-0.49, 2.05, 40.96], [-3.58, 8.68, 39.72], [2.14, 2.06, 39.72], [-2.16, 4.05, 39.48], [-6.69, 9.35, 39.03], [3.08, 6.99, 37.77], [1.24, 9.04, 37.77], [-6.16, 11.69, 35.6], [-4.32, 9.64, 35.61], [-2.25, 4.16, 34.41], [-6.68, 9.34, 33.88], [0.46, 10.0, 33.64], [3.83, 6.01, 33.71], [-5.05, 7.34, 32.35], [0.68, 0.74, 32.43], [2.17, 8.01, 32.22], [-2.47, 13.44, 31.66], [-1.2, 3.01, 30.54], [-3.08, 5.04, 30.49]], "relaxed_positions_A": [[-2.47, 10.35, 7.45], [-0.51, 8.17, 7.45], [-4.37, 6.61, 8.41], [-1.49, 9.26, 8.56], [-2.86, 8.01, 9.3], [-0.12, 10.5, 9.3], [-0.47, 7.87, 10.1], [-3.13, 5.35, 10.1], [-1.8, 6.61, 10.79], [-4.06, 9.26, 11.14], [-0.62, 5.8, 11.98], [-2.98, 7.43, 11.97], [-2.67, 10.04, 12.87], [-0.31, 8.47, 12.87], [-4.37, 6.61, 13.69], [-1.49, 9.26, 14.09], [-2.82, 7.98, 14.8], [-0.15, 10.53, 14.8], [-0.46, 7.89, 15.48], [-3.13, 5.33, 15.48], [-1.8, 6.61, 16.2], [-4.06, 9.26, 16.59], [-0.62, 5.83, 17.42], [-2.98, 7.39, 17.42], [-2.67, 10.04, 18.33], [-0.31, 8.47, 18.33], [-4.37, 6.61, 19.15], [-1.49, 9.26, 19.55], [-2.82, 7.98, 20.27], [-0.15, 10.53, 20.27], [-0.46, 7.89, 20.94], [-3.13, 5.33, 20.94], [-1.8, 6.61, 21.66], [-4.06, 9.26, 22.05], [-0.62, 5.83, 22.88], [-2.98, 7.39, 22.88], [-2.66, 10.07, 23.8], [-0.32, 8.46, 23.8], [-4.37, 6.61, 24.63], [-1.48, 9.26, 25.0], [-2.82, 8.0, 25.68], [-0.17, 10.53, 25.7], [-0.43, 7.88, 26.47], [-3.19, 5.37, 26.47], [-1.82, 6.63, 27.18], [-4.06, 9.26, 27.42], [-0.83, 5.57, 28.3], [-2.79, 7.68, 28.35], [-7.61, 10.35, 7.45], [-5.65, 8.17, 7.45], [-3.75, 11.9, 8.41], [-6.63, 9.26, 8.56], [-2.24, 13.3, 9.3], [-5.26, 10.5, 9.3], [-5.61, 7.87, 10.1], [-2.51, 10.64, 10.1], [-1.18, 11.9, 10.79], [-3.44, 14.55, 11.14], [0.0, 11.09, 11.98], [-2.36, 12.72, 11.97], [-7.81, 10.04, 12.87], [-5.45, 8.47, 12.87], [-3.75, 11.9, 13.69], [-6.63, 9.26, 14.09], [-2.2, 13.27, 14.8], [-5.29, 10.53, 14.8], [-5.6, 7.89, 15.48], [-2.51, 10.62, 15.48], [-1.18, 11.9, 16.2], [-3.44, 14.55, 16.59], [0.0, 11.12, 17.42], [-2.36, 12.68, 17.42], [-7.81, 10.04, 18.33], [-5.45, 8.47, 18.33], [-3.75, 11.9, 19.15], [-6.63, 9.26, 19.55], [-2.2, 13.27, 20.27], [-5.29, 10.53, 20.27], [-5.6, 7.89, 20.94], [-2.51, 10.62, 20.94], [-1.18, 11.9, 21.66], [-3.44, 14.55, 22.05], [0.0, 11.12, 22.88], [-2.36, 12.68, 22.88], [-7.8, 10.07, 23.8], [-5.46, 8.45, 23.8], [-3.75, 11.9, 24.64], [-6.63, 9.26, 25.0], [-2.2, 13.29, 25.69], [-5.3, 10.52, 25.69], [-5.57, 7.87, 26.49], [-2.56, 10.66, 26.49], [-1.19, 11.91, 27.22], [-3.44, 14.55, 27.43], [-0.23, 10.85, 28.38], [-2.16, 12.98, 28.36], [2.05, 5.06, 7.45], [-5.03, 13.46, 7.45], [0.15, 1.32, 8.41], [3.03, 3.97, 8.56], [1.66, 2.73, 9.3], [4.41, 5.21, 9.3], [-4.99, 13.16, 10.1], [-7.65, 10.64, 10.1], [-6.32, 11.9, 10.79], [0.46, 3.97, 11.14], [-5.14, 11.09, 11.98], [1.54, 2.14, 11.97], [1.85, 4.75, 12.87], [-4.83, 13.76, 12.87], [0.15, 1.32, 13.69], [3.03, 3.97, 14.09], [1.7, 2.69, 14.8], [4.37, 5.24, 14.8], [-4.98, 13.18, 15.48], [-7.65, 10.62, 15.48], [-6.32, 11.9, 16.2], [0.46, 3.97, 16.59], [-5.14, 11.12, 17.42], [1.54, 2.1, 17.42], [1.85, 4.75, 18.33], [-4.83, 13.76, 18.33], [0.15, 1.32, 19.15], [3.03, 3.97, 19.55], [1.7, 2.69, 20.27], [4.37, 5.24, 20.27], [-4.98, 13.18, 20.94], [-7.65, 10.62, 20.94], [-6.32, 11.9, 21.66], [0.46, 3.97, 22.05], [-5.14, 11.12, 22.88], [1.54, 2.1, 22.88], [1.86, 4.77, 23.8], [-4.84, 13.74, 23.81], [0.16, 1.33, 24.63], [3.03, 3.96, 25.0], [1.71, 2.7, 25.7], [4.36, 5.23, 25.68], [-4.95, 13.15, 26.49], [-7.69, 10.65, 26.49], [-6.32, 11.9, 27.23], [0.47, 3.96, 27.46], [-5.34, 10.83, 28.36], [1.77, 2.38, 28.38], [-3.09, 5.06, 7.45], [-1.12, 2.88, 7.45], [0.77, 6.61, 8.41], [-2.11, 3.97, 8.56], [2.28, 8.01, 9.3], [-0.73, 5.21, 9.3], [-1.09, 2.58, 10.1], [2.01, 5.35, 10.1], [3.34, 6.61, 10.79], [1.08, 9.26, 11.14], [4.53, 5.8, 11.98], [2.16, 7.43, 11.97], [-3.29, 4.75, 12.87], [-0.92, 3.18, 12.87], [0.77, 6.61, 13.69], [-2.11, 3.97, 14.09], [2.32, 7.98, 14.8], [-0.77, 5.24, 14.8], [-1.08, 2.6, 15.48], [2.01, 5.33, 15.48], [3.34, 6.61, 16.2], [1.08, 9.26, 16.59], [4.53, 5.83, 17.42], [2.16, 7.39, 17.42], [-3.29, 4.75, 18.33], [-0.92, 3.18, 18.33], [0.77, 6.61, 19.15], [-2.11, 3.97, 19.55], [2.32, 7.98, 20.27], [-0.77, 5.24, 20.27], [-1.08, 2.6, 20.94], [2.01, 5.33, 20.94], [3.34, 6.61, 21.66], [1.08, 9.26, 22.05], [4.53, 5.83, 22.88], [2.16, 7.39, 22.88], [-3.28, 4.78, 23.79], [-0.94, 3.16, 23.79], [0.77, 6.61, 24.64], [-2.11, 3.97, 24.99], [2.34, 7.99, 25.67], [-0.79, 5.24, 25.67], [-1.03, 2.57, 26.47], [1.98, 5.35, 26.48], [3.36, 6.6, 27.18], [1.07, 9.27, 27.46], [4.33, 5.55, 28.35], [2.38, 7.66, 28.3], [-4.71, 12.99, 43.11], [-2.87, 10.94, 43.1], [2.16, 8.0, 41.86], [-2.36, 13.29, 41.39], [-0.94, 8.66, 41.12], [2.4, 4.67, 41.12], [-0.69, 11.31, 39.88], [5.02, 4.69, 39.88], [0.73, 6.67, 39.64], [-3.8, 11.97, 39.19], [0.2, 4.32, 37.93], [-1.63, 6.38, 37.93], [-3.28, 14.32, 35.76], [-1.44, 12.27, 35.77], [0.68, 6.73, 34.52], [-3.79, 11.97, 34.06], [-2.4, 7.36, 33.76], [0.95, 3.35, 33.81], [-2.14, 10.0, 32.54], [3.58, 3.35, 32.56], [-0.72, 5.36, 32.33], [-5.27, 10.69, 31.83], [1.64, 5.63, 30.66], [-0.16, 7.7, 30.63], [-7.59, 10.34, 43.11], [-5.75, 8.29, 43.1], [-0.72, 5.36, 41.86], [-5.24, 10.64, 41.39], [-3.82, 6.02, 41.12], [-0.48, 2.03, 41.12], [-3.57, 8.66, 39.88], [2.14, 2.04, 39.88], [-2.15, 4.03, 39.64], [-6.68, 9.33, 39.19], [3.08, 6.97, 37.93], [1.25, 9.03, 37.93], [-6.16, 11.67, 35.76], [-4.32, 9.62, 35.77], [-2.19, 4.09, 34.52], [-6.67, 9.32, 34.06], [0.5, 9.99, 33.77], [3.85, 5.98, 33.8], [-5.03, 7.35, 32.54], [0.71, 0.71, 32.56], [2.18, 7.99, 32.33], [-2.4, 13.35, 31.83], [-1.2, 3.02, 30.64], [-3.08, 5.02, 30.61]], "largest_force_eV_per_A": 0.056}, "notes_on_the_results": {"warnings": ["HfTe₅ has few states at its Fermi level, which its faces, strain or doping can therefore move, and it's calculated without spin–orbit coupling."]}, "run_times": ["structure search with the learned potential PET-MAD and D3 (240 atoms): 335 s on 16 vCPUs (Intel Xeon).", "r²SCAN+rVV10 potentials and edges of a bulk crystal in our DFT code (12 atoms): 5 s on 16 vCPUs (AMD EPYC).", "HSE06 band edges of a bulk crystal in our DFT code (12 atoms): 31 s on 16 vCPUs (AMD EPYC).", "r²SCAN+rVV10 relaxation of a slab in our DFT code, 3 runs (192 to 240 atoms): 1,691 to 6,676 s each on 16 vCPUs (Intel Xeon).", "r²SCAN+rVV10 single point of a slab in our DFT code, 2 runs (192 to 240 atoms): 638 to 2,795 s each on 60 vCPUs (Intel Xeon).", "r²SCAN+rVV10 relaxation of a slab in our DFT code (48 atoms): 60 s on 16 vCPUs (Intel Xeon).", "r²SCAN+rVV10 single point of a slab in our DFT code (48 atoms): 106 s on 16 vCPUs (Intel Xeon)."]}